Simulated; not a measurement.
{"material": "Fm-3m PbSe(110) on Pnma Ca₂SiO₄(100)", "family": "junctions of semiconductors and insulators", "design": {"substrate": "Ca2SiO4", "film": "PbSe", "fit": 1}, "method": "One abrupt interface between two stoichiometric slabs in vacuum, at 0 K, with the film strained to the substrate. Indices are on the axes of each space group's standard setting. Each crystal was relaxed beforehand in r²SCAN+rVV10 in VASP. The learned potential PET-MAD ranked its faces and endings, and with D3 chose the arrangement, and but for magnetic metals and some other magnets set the film's thinning and inner displacements and each slab's far face, which DFT holds as they are. r²SCAN+rVV10 in our DFT code (PAW, 480 eV, dipole correction) relaxed up to 6 Å on each side of the interface, and the same atoms of each slab alone, for up to three pairs of endings. The values are those of the pair with the highest work of separation less the cost of its two cuts, which is the potential's less what the bare slabs gain in DFT. Band edges are those of the unstrained bulk crystals in HSE06, plus any spin–orbit shift, lined up by the atoms' potentials in each slab's middle, and followed to the interface along any field there. The spin–orbit shifts of PbSe are HSE06's own, on that build. They're how far the whole zone's edges move, against the mean potential, when the coupling is turned on.", "check_against_measurements": {"summary": "The valence offsets were compared with published measurements on 103 pairs, whatever face was measured, and the conduction offsets on 40, many of them derived from measured gaps. They were 0.91 and 0.93 eV off (root mean square). Half of the valence offsets were within 0.38 eV, but 19 missed by over 1 eV, and the worst by 3.9 eV. Sorted afterwards, those with a face that is said to be made neutral by a partly filled plane, or with a warning of a field, did no better than predicting no change, and those with a gap of over 6 eV were about 1.2 eV off. The work and the dipole are unchecked. About a fifth of the library was added after this comparison: most of its magnets, ordered alloys and semimetals, every crystal of over 24 atoms, and those with Pr, Nd or a noble gas.", "properties": {"valence offset": {"bar": "missed, with a mean error in a change of 0.92 eV, against a bar of 0.35 and 1.76 for predicting no change", "least_change_taken_as_resolved": "0.95 eV"}, "conduction offset": {"bar": "missed, with a mean error in a change of 0.70 eV, against a bar of 0.35 and 1.42 for predicting no change", "least_change_taken_as_resolved": "0.95 eV"}}}, "known_limit": "Our DFT code often warns that a k-mesh, which is shifted off Γ, lacks the crystal's symmetry. For 107 bulk crystals with that warning, the HSE06 gaps were within 0.1 eV of VASP's. Its effect on the slabs is untested.", "warnings": ["Only those faces of Ca₂SiO₄ that have small cells were tried, so it may have one of lower energy.", "Nothing tests how far the two crystals would react in time, or whether this interface could be grown. Other faces, endings or oxygen contents can give very different values."], "caution": "Some of these results are doubtful; see the notes after them.", "substrate": {"formula": "Ca2SiO4", "space_group": "Pnma", "lattice_lengths_A": [11.174, 6.745, 5.072], "face": "(100)", "cells_in_the_ending": 1, "outer_planes_before_relaxing": "Ca, O₂ at 0.6 Å, SiO at 1.4 Å, O at 2.0 Å", "on_the_relaxed_bare_face": "each element's outermost atom lies at a depth of 0.0 Å for Ca, 0.3 Å for O and 1.0 Å for Si", "hse06_gap_eV": 5.93, "r2scan_rvv10_gap_without_spin_orbit_coupling_eV": 4.7, "spin_orbit_coupling_included": false, "bare_ionisation_energy_eV": 5.47, "bare_electron_affinity_eV": -0.46}, "film": {"formula": "PbSe", "space_group": "Fm-3m", "lattice_lengths_A": [6.145, 6.145, 6.145], "face": "(110)", "cells_in_the_ending": 1, "outer_planes_before_relaxing": "PbSe, PbSe at 2.2 Å", "on_the_relaxed_bare_face": "each element's outermost atom lies at a depth of 0.0 Å for Se and 0.1 Å for Pb", "note": "The lattice lengths are the unstrained crystal's, and the bare levels the strained film's.", "hse06_gap_eV": 0.15, "r2scan_rvv10_gap_without_spin_orbit_coupling_eV": 0.57, "spin_orbit_coupling_included": true, "bare_ionisation_energy_eV": 4.69, "bare_electron_affinity_eV": 4.54}, "fit": "4 cells of PbSe(110) on 3 of Ca₂SiO₄(100), with [1-10] along [01-1], in 102.6 Å² and 256 atoms; the film is strained by +1.1% and −4.9% in the plane and +2.4% along its normal", "values": {"valence_offset_eV": 3.04, "conduction_offset_eV": -2.73, "work_of_separation_J_per_m2": 0.7, "shortest_distance_across_A": 2.41, "interface_dipole_eV": 2.26, "alignment": "straddling (type I), with the lower conduction edge in PbSe and the higher valence edge in PbSe"}, "standard_errors": {}, "definitions": {"valence_offset_eV": "The film's valence edge less the substrate's.", "conduction_offset_eV": "The film's conduction edge less the substrate's.", "work_of_separation_J_per_m2": "The energy to part the interface into two relaxed slabs, with the film still strained.", "shortest_distance_across_A": "The shortest distance between an atom of the substrate and one of the film.", "interface_dipole_eV": "How far joining raises the film's levels against the substrate's, from where a common vacuum level puts them."}, "search": ["the learned potential PET-MAD, with D3's dispersion, relaxed 32 placings, and has a work of separation of 0.73 J/m² for this one", "Ca₂SiO₄ ends, before relaxing and in one cell of its face, in Ca, O₂ at 0.6 Å, SiO at 1.4 Å, O at 2.0 Å", "PbSe ends, before relaxing and in one cell of its face, in PbSe, PbSe at 2.2 Å"], "other_endings": [], "bonding": "shortest distance across 2.41 Å (Pb–O, the film's atom first); contacts within 1.17 times their covalent radii and 0.7 Å of both atoms' shortest: Pb–O 1.0 per nm² at 2.41 Å, Se–Ca 3.9 per nm² at 2.83–3.28 Å, Pb–Ca 1.0 per nm² at 3.15 Å", "structure": {"cell_A": [[5.072, 6.745, 0.0], [-10.145, 6.745, 0.0], [0.0, 0.0, 60.48]], "symbols": "Ca O O Si O O Ca Ca O O Si O O Ca Ca O O Si O O Ca Ca O O Si O O Ca Ca O O Si O O Ca Ca O O Si O O Ca Ca O O Si O O Ca Ca O O Si O O Ca Ca O O Si O O Ca Ca O O Si O O Ca Ca O O Si O O Ca Ca O O Si O O Ca Ca O O Si O O Ca Ca O O Si O O Ca Ca O O Si O O Ca Ca O O Si O O Ca Ca O O Si O O Ca Ca O O Si O O Ca Ca O O Si O O Ca Ca O O Si O O Ca Ca O O Si O O Ca Ca O O Si O O Ca Ca O O Si O O Ca Ca O O Si O O Ca Pb Se Pb Se Pb Se Pb Se Pb Se Pb Se Pb Se Pb Se Pb Se Pb Se Pb Se Pb Se Pb Se Pb Se Pb Se Pb Se Pb Se Pb Se Pb Se Pb Se Pb Se Pb Se Pb Se Pb Se Pb Se Pb Se Pb Se Pb Se Pb Se Pb Se Pb Se Pb Se Pb Se Pb Se Pb Se Pb Se Pb Se Pb Se Pb Se Pb Se Pb Se Pb Se Pb Se Pb Se", "substrate_atoms": 168, "positions_from_the_learned_potential_A": [[-2.78, 11.81, 7.47], [-3.54, 7.06, 7.82], [-3.54, 9.81, 7.83], [-2.96, 8.43, 8.52], [-1.37, 8.43, 8.72], [-6.55, 5.06, 9.16], [-5.13, 10.06, 9.59], [-5.13, 6.8, 9.6], [-3.66, 8.43, 10.04], [-3.8, 11.8, 10.55], [-7.25, 5.06, 10.68], [-6.6, 6.36, 11.42], [-1.53, 10.5, 11.41], [-2.5, 8.43, 11.99], [-5.02, 11.8, 12.68], [-4.04, 7.12, 13.31], [-4.04, 9.75, 13.31], [-4.71, 8.43, 14.05], [-1.26, 8.43, 14.09], [-6.1, 5.06, 14.7], [-2.54, 10.12, 15.13], [-2.54, 6.75, 15.13], [-4.05, 8.43, 15.57], [-3.81, 11.8, 16.17], [-5.44, 5.06, 16.21], [-6.1, 6.37, 16.95], [-1.03, 10.49, 16.95], [-0.05, 8.43, 17.58], [-2.59, 11.8, 18.27], [-3.56, 7.12, 18.9], [-3.56, 9.75, 18.9], [-2.9, 8.43, 19.64], [-1.28, 8.43, 19.68], [-6.58, 5.06, 20.28], [-5.07, 10.12, 20.72], [-5.07, 6.75, 20.72], [-3.56, 8.43, 21.16], [-3.8, 11.8, 21.76], [-7.24, 5.06, 21.8], [-6.58, 6.37, 22.54], [-1.51, 10.49, 22.54], [-2.48, 8.43, 23.17], [-5.0, 11.8, 23.81], [-4.04, 7.1, 24.52], [-4.07, 9.72, 24.48], [-4.69, 8.41, 25.24], [-1.26, 8.43, 25.31], [-6.16, 5.08, 25.82], [-2.57, 10.14, 26.24], [-2.52, 6.68, 26.39], [-4.03, 8.44, 26.77], [-3.84, 11.83, 27.11], [-5.45, 5.03, 27.3], [-6.06, 6.33, 28.14], [-1.06, 10.45, 28.03], [-0.2, 8.41, 28.58], [2.29, 5.06, 7.47], [-8.62, 7.06, 7.82], [1.53, 3.06, 7.83], [-8.04, 8.43, 8.52], [-6.44, 8.43, 8.72], [3.59, 5.06, 9.16], [-0.06, 3.32, 9.59], [-0.06, 0.05, 9.6], [-8.74, 8.43, 10.04], [1.28, 5.06, 10.55], [2.89, 5.06, 10.68], [3.54, 6.36, 11.42], [-6.6, 10.5, 11.41], [-7.57, 8.43, 11.99], [0.05, 5.06, 12.68], [-9.12, 7.12, 13.31], [1.03, 3.0, 13.31], [0.37, 1.69, 14.05], [-6.33, 8.43, 14.09], [-6.1, 11.8, 14.7], [-7.61, 10.12, 15.13], [-7.61, 6.75, 15.13], [1.03, 1.69, 15.57], [1.26, 5.06, 16.17], [-5.44, 11.8, 16.21], [4.04, 6.37, 16.95], [-6.1, 10.49, 16.95], [-5.13, 8.43, 17.58], [2.48, 5.06, 18.27], [-8.64, 7.12, 18.9], [1.51, 3.0, 18.9], [-7.97, 8.43, 19.64], [-6.35, 8.43, 19.68], [3.56, 5.06, 20.28], [-0.0, 3.37, 20.72], [0.0, 0.0, 20.72], [-8.63, 8.43, 21.16], [1.28, 5.06, 21.76], [2.9, 5.06, 21.8], [3.56, 6.37, 22.54], [-6.58, 10.49, 22.54], [-7.56, 8.43, 23.17], [0.01, 5.06, 23.86], [-9.12, 7.13, 24.46], [1.02, 3.0, 24.46], [0.36, 1.69, 25.2], [-6.31, 8.43, 25.37], [-6.16, 11.81, 25.74], [2.48, 3.43, 26.2], [-7.64, 6.71, 26.23], [1.05, 1.69, 26.71], [1.32, 5.06, 27.27], [-5.43, 11.9, 27.2], [4.09, 6.51, 27.89], [-6.1, 10.63, 28.03], [-5.5, 8.49, 28.42], [-2.78, 5.06, 7.47], [1.53, 7.06, 7.82], [-3.54, 3.06, 7.83], [2.11, 8.43, 8.52], [-1.37, 1.69, 8.72], [-1.48, 5.06, 9.16], [-0.06, 10.06, 9.59], [-0.06, 6.8, 9.6], [1.41, 8.43, 10.04], [-3.8, 5.06, 10.55], [-2.18, 5.06, 10.68], [-1.53, 6.36, 11.42], [-1.53, 3.75, 11.41], [-2.5, 1.69, 11.99], [-5.02, 5.06, 12.68], [1.03, 7.12, 13.31], [-4.04, 3.0, 13.31], [0.37, 8.43, 14.05], [-1.26, 1.69, 14.09], [-1.03, 5.06, 14.7], [-2.54, 3.37, 15.13], [2.54, 6.75, 15.13], [1.03, 8.43, 15.57], [-3.81, 5.06, 16.17], [-0.37, 5.06, 16.21], [-1.03, 6.37, 16.95], [-1.03, 3.74, 16.95], [-0.05, 1.69, 17.58], [-2.59, 5.06, 18.27], [1.51, 7.12, 18.9], [-3.56, 3.0, 18.9], [2.17, 8.43, 19.64], [-1.28, 1.69, 19.68], [-1.51, 5.06, 20.28], [0.0, 10.12, 20.72], [0.0, 6.75, 20.72], [1.51, 8.43, 21.16], [-3.8, 5.06, 21.76], [-2.17, 5.06, 21.8], [-1.51, 6.37, 22.54], [-1.51, 3.74, 22.54], [-2.48, 1.69, 23.17], [-4.99, 5.05, 23.86], [0.99, 7.14, 24.47], [-4.04, 3.01, 24.51], [0.36, 8.45, 25.22], [-1.26, 1.69, 25.25], [-1.01, 5.01, 25.91], [-2.51, 3.36, 26.39], [2.5, 6.74, 26.18], [1.03, 8.42, 26.75], [-3.86, 5.01, 27.15], [-0.31, 5.02, 27.42], [-0.88, 6.39, 28.1], [-0.84, 3.65, 28.16], [0.05, 1.64, 28.7], [-0.18, 4.63, 53.0], [-7.52, 9.62, 53.01], [-6.33, 11.35, 51.02], [1.25, 6.22, 51.02], [-0.04, 4.59, 48.58], [-7.57, 9.63, 48.57], [-6.34, 11.32, 46.45], [1.27, 6.26, 46.45], [-0.0, 4.57, 44.23], [-7.61, 9.63, 44.23], [-6.34, 11.32, 42.0], [1.27, 6.26, 42.0], [-0.0, 4.57, 39.78], [-7.61, 9.63, 39.78], [-6.34, 11.32, 37.56], [1.27, 6.26, 37.56], [0.02, 4.55, 35.16], [-7.62, 9.59, 35.4], [-6.31, 11.39, 33.17], [1.22, 6.2, 32.98], [-0.39, 4.68, 31.01], [-7.79, 9.17, 30.42], [-5.25, 8.0, 53.0], [-2.45, 6.25, 53.01], [-1.26, 7.97, 51.02], [-3.82, 9.59, 51.02], [-5.11, 7.96, 48.58], [-2.5, 6.26, 48.57], [-1.27, 7.95, 46.45], [-3.81, 9.63, 46.45], [-5.07, 7.95, 44.23], [-2.54, 6.26, 44.23], [-1.27, 7.95, 42.0], [-3.81, 9.63, 42.0], [-5.07, 7.95, 39.78], [-2.54, 6.26, 39.78], [-1.27, 7.95, 37.56], [-3.81, 9.63, 37.56], [-5.04, 7.96, 35.35], [-2.53, 6.27, 35.43], [-1.19, 7.99, 33.06], [-3.76, 9.71, 33.26], [-4.88, 8.02, 31.46], [-2.62, 6.4, 30.96], [2.36, 8.0, 53.0], [-4.99, 12.99, 53.01], [-8.87, 7.97, 51.02], [-1.29, 2.85, 51.02], [2.5, 7.96, 48.58], [-5.04, 13.0, 48.57], [-8.88, 7.95, 46.45], [-1.27, 2.89, 46.45], [2.53, 7.95, 44.23], [-5.07, 13.01, 44.23], [-8.88, 7.95, 42.0], [-1.27, 2.89, 42.0], [2.53, 7.95, 39.78], [-5.07, 13.01, 39.78], [-8.88, 7.95, 37.56], [-1.27, 2.89, 37.56], [2.49, 7.94, 35.37], [-5.12, 13.0, 35.27], [-8.96, 7.89, 32.87], [-1.26, 2.86, 32.99], [2.75, 5.2, 29.57], [-4.96, 12.75, 30.94], [-2.71, 11.38, 53.0], [0.09, 9.62, 53.01], [-3.8, 4.6, 51.02], [-6.36, 6.22, 51.02], [-2.57, 11.33, 48.58], [0.04, 9.63, 48.57], [-3.81, 4.57, 46.45], [-6.34, 6.26, 46.45], [-2.54, 11.32, 44.23], [-0.0, 9.63, 44.23], [-3.81, 4.57, 42.0], [-6.34, 6.26, 42.0], [-2.54, 11.32, 39.78], [-0.0, 9.63, 39.78], [-3.81, 4.57, 37.56], [-6.34, 6.26, 37.56], [-2.49, 11.33, 35.47], [-0.01, 9.67, 35.4], [-3.74, 4.57, 33.1], [-6.29, 6.27, 33.0], [-6.98, 4.88, 30.09], [0.0, 9.72, 31.09]], "relaxed_positions_A": [[-2.78, 11.81, 7.47], [-3.54, 7.06, 7.82], [-3.54, 9.81, 7.83], [-2.96, 8.43, 8.52], [-1.37, 8.43, 8.72], [-6.55, 5.06, 9.16], [-5.13, 10.06, 9.59], [-5.13, 6.8, 9.6], [-3.66, 8.43, 10.04], [-3.8, 11.8, 10.55], [-7.25, 5.06, 10.68], [-6.6, 6.36, 11.42], [-1.53, 10.5, 11.41], [-2.5, 8.43, 11.99], [-5.02, 11.8, 12.68], [-4.04, 7.12, 13.31], [-4.04, 9.75, 13.31], [-4.71, 8.43, 14.05], [-1.26, 8.43, 14.09], [-6.1, 5.06, 14.7], [-2.54, 10.12, 15.13], [-2.54, 6.75, 15.13], [-4.05, 8.43, 15.57], [-3.81, 11.8, 16.17], [-5.44, 5.06, 16.21], [-6.1, 6.37, 16.95], [-1.03, 10.49, 16.95], [-0.05, 8.43, 17.58], [-2.59, 11.8, 18.27], [-3.56, 7.12, 18.9], [-3.56, 9.75, 18.9], [-2.9, 8.43, 19.64], [-1.28, 8.43, 19.68], [-6.58, 5.06, 20.28], [-5.07, 10.12, 20.72], [-5.07, 6.75, 20.72], [-3.56, 8.43, 21.16], [-3.8, 11.8, 21.76], [-7.24, 5.06, 21.8], [-6.58, 6.37, 22.54], [-1.51, 10.49, 22.54], [-2.48, 8.43, 23.17], [-5.0, 11.8, 23.82], [-4.04, 7.11, 24.51], [-4.07, 9.72, 24.47], [-4.7, 8.41, 25.23], [-1.27, 8.43, 25.3], [-6.18, 5.08, 25.81], [-2.57, 10.14, 26.25], [-2.53, 6.69, 26.39], [-4.04, 8.44, 26.77], [-3.85, 11.83, 27.07], [-5.46, 5.03, 27.29], [-6.06, 6.34, 28.12], [-1.06, 10.45, 28.03], [-0.22, 8.41, 28.59], [2.29, 5.06, 7.47], [-8.62, 7.06, 7.82], [1.53, 3.06, 7.83], [-8.04, 8.43, 8.52], [-6.44, 8.43, 8.72], [3.59, 5.06, 9.16], [-0.06, 3.32, 9.59], [-0.06, 0.05, 9.6], [-8.74, 8.43, 10.04], [1.28, 5.06, 10.55], [2.89, 5.06, 10.68], [3.54, 6.36, 11.42], [-6.6, 10.5, 11.41], [-7.57, 8.43, 11.99], [0.05, 5.06, 12.68], [-9.12, 7.12, 13.31], [1.03, 3.0, 13.31], [0.37, 1.69, 14.05], [-6.33, 8.43, 14.09], [-6.1, 11.8, 14.7], [-7.61, 10.12, 15.13], [-7.61, 6.75, 15.13], [1.03, 1.69, 15.57], [1.26, 5.06, 16.17], [-5.44, 11.8, 16.21], [4.04, 6.37, 16.95], [-6.1, 10.49, 16.95], [-5.13, 8.43, 17.58], [2.48, 5.06, 18.27], [-8.64, 7.12, 18.9], [1.51, 3.0, 18.9], [-7.97, 8.43, 19.64], [-6.35, 8.43, 19.68], [3.56, 5.06, 20.28], [0.0, 3.37, 20.72], [0.0, 0.0, 20.72], [-8.63, 8.43, 21.16], [1.28, 5.06, 21.76], [2.9, 5.06, 21.8], [3.56, 6.37, 22.54], [-6.58, 10.49, 22.54], [-7.56, 8.43, 23.17], [0.01, 5.06, 23.87], [-9.12, 7.13, 24.45], [1.02, 3.0, 24.45], [0.35, 1.69, 25.19], [-6.32, 8.43, 25.36], [-6.19, 11.82, 25.72], [2.48, 3.42, 26.22], [-7.64, 6.72, 26.24], [1.04, 1.69, 26.71], [1.3, 5.06, 27.24], [-5.44, 11.9, 27.19], [4.08, 6.52, 27.88], [-6.1, 10.64, 28.04], [-5.51, 8.5, 28.43], [-2.78, 5.06, 7.47], [1.53, 7.06, 7.82], [-3.54, 3.06, 7.83], [2.11, 8.43, 8.52], [-1.37, 1.69, 8.72], [-1.48, 5.06, 9.16], [-0.06, 10.06, 9.59], [-0.06, 6.8, 9.6], [1.41, 8.43, 10.04], [-3.8, 5.06, 10.55], [-2.18, 5.06, 10.68], [-1.53, 6.36, 11.42], [-1.53, 3.75, 11.41], [-2.5, 1.69, 11.99], [-5.02, 5.06, 12.68], [1.03, 7.12, 13.31], [-4.04, 3.0, 13.31], [0.37, 8.43, 14.05], [-1.26, 1.69, 14.09], [-1.03, 5.06, 14.7], [-2.54, 3.37, 15.13], [2.54, 6.75, 15.13], [1.03, 8.43, 15.57], [-3.81, 5.06, 16.17], [-0.37, 5.06, 16.21], [-1.03, 6.37, 16.95], [-1.03, 3.74, 16.95], [-0.05, 1.69, 17.58], [-2.59, 5.06, 18.27], [1.51, 7.12, 18.9], [-3.56, 3.0, 18.9], [2.17, 8.43, 19.64], [-1.28, 1.69, 19.68], [-1.51, 5.06, 20.28], [0.0, 10.12, 20.72], [0.0, 6.75, 20.72], [1.51, 8.43, 21.16], [-3.8, 5.06, 21.76], [-2.17, 5.06, 21.8], [-1.51, 6.37, 22.54], [-1.51, 3.74, 22.54], [-2.48, 1.69, 23.17], [-4.99, 5.05, 23.87], [0.98, 7.14, 24.46], [-4.05, 3.01, 24.49], [0.35, 8.45, 25.22], [-1.26, 1.69, 25.24], [-1.04, 5.01, 25.89], [-2.51, 3.36, 26.39], [2.49, 6.74, 26.19], [1.03, 8.43, 26.74], [-3.87, 5.01, 27.12], [-0.32, 5.02, 27.4], [-0.88, 6.39, 28.08], [-0.84, 3.64, 28.13], [0.04, 1.64, 28.7], [-0.17, 4.62, 52.99], [-7.52, 9.61, 53.01], [-6.33, 11.34, 51.01], [1.25, 6.21, 51.02], [-0.03, 4.58, 48.58], [-7.57, 9.62, 48.57], [-6.34, 11.31, 46.45], [1.27, 6.25, 46.45], [0.0, 4.56, 44.22], [-7.61, 9.62, 44.22], [-6.34, 11.31, 42.0], [1.27, 6.25, 42.0], [0.0, 4.56, 39.78], [-7.61, 9.62, 39.78], [-6.34, 11.31, 37.55], [1.27, 6.25, 37.55], [0.03, 4.53, 35.18], [-7.61, 9.56, 35.36], [-6.27, 11.34, 33.18], [1.27, 6.2, 32.96], [-0.36, 4.66, 31.05], [-7.79, 9.18, 30.41], [-5.24, 7.99, 52.99], [-2.45, 6.24, 53.01], [-1.26, 7.96, 51.01], [-3.82, 9.58, 51.02], [-5.11, 7.95, 48.58], [-2.5, 6.25, 48.57], [-1.26, 7.94, 46.45], [-3.8, 9.62, 46.45], [-5.07, 7.94, 44.22], [-2.53, 6.25, 44.22], [-1.26, 7.94, 42.0], [-3.8, 9.62, 42.0], [-5.07, 7.94, 39.78], [-2.53, 6.25, 39.78], [-1.26, 7.94, 37.55], [-3.8, 9.62, 37.55], [-5.01, 7.94, 35.37], [-2.52, 6.25, 35.41], [-1.17, 7.97, 33.08], [-3.72, 9.7, 33.26], [-4.85, 8.01, 31.47], [-2.61, 6.38, 30.93], [2.36, 7.99, 52.99], [-4.98, 12.98, 53.01], [-8.86, 7.96, 51.01], [-1.28, 2.84, 51.02], [2.5, 7.95, 48.58], [-5.03, 12.99, 48.57], [-8.87, 7.94, 46.45], [-1.26, 2.88, 46.45], [2.54, 7.94, 44.22], [-5.07, 13.0, 44.22], [-8.87, 7.94, 42.0], [-1.26, 2.88, 42.0], [2.54, 7.94, 39.78], [-5.07, 13.0, 39.78], [-8.87, 7.94, 37.55], [-1.26, 2.88, 37.55], [2.5, 7.93, 35.39], [-5.11, 12.98, 35.26], [-8.93, 7.88, 32.91], [-1.27, 2.81, 32.99], [2.77, 5.21, 29.61], [-4.9, 12.71, 30.92], [-2.71, 11.37, 52.99], [0.09, 9.61, 53.01], [-3.79, 4.59, 51.01], [-6.36, 6.21, 51.02], [-2.57, 11.32, 48.58], [0.04, 9.62, 48.57], [-3.8, 4.56, 46.45], [-6.34, 6.25, 46.45], [-2.53, 11.31, 44.22], [0.0, 9.62, 44.22], [-3.8, 4.56, 42.0], [-6.34, 6.25, 42.0], [-2.53, 11.31, 39.78], [0.0, 9.62, 39.78], [-3.8, 4.56, 37.55], [-6.34, 6.25, 37.55], [-2.47, 11.32, 35.48], [-0.0, 9.66, 35.37], [-3.73, 4.55, 33.11], [-6.3, 6.24, 33.0], [-6.96, 4.93, 30.15], [-0.01, 9.72, 31.1]], "largest_force_eV_per_A": 0.069}, "notes_on_the_results": {"warnings": ["Spin–orbit coupling may close or invert PbSe's gap, so its edges may be out by a few tenths of an eV.", "The joined cell has rearranged, moving an atom of Pb in PbSe by 3.0 Å, and another search could end elsewhere.", "The comparison with measurements had no search of the whole zone, and took every spin–orbit shift from r²SCAN, so it doesn't test how the edges of PbSe are found here."]}, "run_times": ["structure search with the learned potential PET-MAD and D3 (256 atoms): 594 s on 16 vCPUs (Intel Xeon).", "r²SCAN+rVV10 potentials and edges of a bulk crystal in our DFT code, 2 runs (2 to 28 atoms): 4 to 15 s each on 16 vCPUs (AMD EPYC).", "HSE06 band edges of a bulk crystal in our DFT code (28 atoms): 21 s on 60 vCPUs (AMD EPYC).", "HSE06 band edges of a bulk crystal in our DFT code (2 atoms): 6 s on 16 vCPUs (AMD EPYC).", "r²SCAN+rVV10 relaxation of a slab in our DFT code, 3 runs (88 to 256 atoms): 194 to 1,645 s each on 16 vCPUs (AMD EPYC, Intel Xeon).", "r²SCAN+rVV10 single point of a slab in our DFT code (256 atoms): 493 s on 60 vCPUs (Intel Xeon).", "r²SCAN+rVV10 single point of a slab in our DFT code, 2 runs (88 to 168 atoms): 129 to 170 s each on 16 vCPUs (AMD EPYC, Intel Xeon).", "HSE06 band edges of Ca₂SiO₄, at listed points and over the zone, in our DFT code (28 atoms): 24 s on 16 vCPUs (Intel Xeon).", "HSE06 band edges of PbSe, at listed points and over the zone, in our DFT code (2 atoms): 9 s on 16 vCPUs (Intel Xeon).", "HSE06 band edges of PbSe over the zone, without and with spin–orbit coupling, each started from r²SCAN, in our DFT code (2 atoms): 41 s on 16 vCPUs (Intel Xeon)."]}